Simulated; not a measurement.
{"formula": "FrTl4Cl5", "space_group": "Immm", "property": "orbital make-up of the electronic states", "method": {"name": "r²SCAN+rVV10, with Löwdin's projections of the states", "program": "our DFT code", "known_error": "In our tests on 61 crystals, our DFT code and VASP agreed within 0.05 eV on a centre and 1 point on a share nine times in ten, but another choice of orbitals often changes a share by 10 to 60% of itself, and typically moves a centre by 0.1 eV, or by 0.3 for an early metal's d and 0.7 for a metal's p."}, "notes": ["Our DFT code projects the states on free atoms' orbitals, made orthogonal by Löwdin's method, and our own script averages over energy, so counts and shares are approximate.", "A shell's centre is the mean energy of the middle 80% of its filled states, over all its element's atoms, and its marks are the means around their 10% and 90% points. Its count includes its share of the bonds, so a formally empty shell has one too.", "Energies are from the valence-band top, and states are counted down to −17 eV. A shell may have gaps between its marks, so its centre is a mean and needn't be a level. Weight in a distant band can pull a mark far out, and the centre too.", "The shares of the highest filled and the lowest empty state are means over any states that are degenerate with them. Those within 0.3 eV can differ, since a flatter band nearby can outweigh that state.", "The rest of the states lies in shells that aren't named, such as most elements' outer s, or in no orbital, as between the atoms. Most metals' empty p shells aren't projected on, so their neighbours' counts and shares take in part of that weight.", "These states are calculated without spin–orbit coupling, which would split Tl 6p.", "The remaining notes are on the crystal's structure and ground state.", "Nearly all the compounds of Fr from which the hull is built are copies of like elements' compounds, so a missing competing phase is likelier than usual.", "Without spin–orbit coupling, the gap in r²SCAN+rVV10 of a halide of Tl or Pb is typically about 10% too narrow.", "With spin–orbit coupling a gap in r²SCAN+rVV10 is usually too narrow, so it needn't be nearer the real one than the gap without."], "values": {"filled_shells": {"Tl 6s": {"electrons_per_atom": 1.9, "centre_eV": -3.48, "lower_mark_eV": -4.7, "upper_mark_eV": -0.6}, "Tl 6p": {"electrons_per_atom": 0.7, "centre_eV": null, "lower_mark_eV": null, "upper_mark_eV": -1.5}, "Cl 3p": {"electrons_per_atom": 5.5, "centre_eV": -1.92, "lower_mark_eV": -3.5, "upper_mark_eV": -0.8}}, "shares_within_0.3_eV_of_the_valence_band_top_percent": {"Cl 3p": 62, "Tl 6s": 35, "Tl 6p": 2, "the rest": 1}, "shares_within_0.3_eV_of_the_conduction_band_bottom_percent": {"Tl 6p": 81, "Cl 3p": 3, "Tl 6s": 1, "the rest": 15}, "shares_of_the_highest_filled_state_percent": {"Cl 3p": 63, "Tl 6s": 36, "the rest": 1}, "shares_of_the_lowest_empty_state_percent": {"Tl 6p": 82, "Cl 3p": 1, "Tl 6s": 1, "the rest": 16}}, "structure": {"cell": {"a": 4.566, "b": 6.54, "c": 23.036}, "sites": [["Fr", "2a", 0, 0, 0], ["Tl", "4i", 0, 0, 0.207], ["Tl", "4i", 0, 0, 0.3984], ["Cl", "2d", 0.5, 0, 0.5], ["Cl", "4j", 0.5, 0, 0.1146], ["Cl", "4j", 0.5, 0, 0.3061]], "relaxed_in": "r²SCAN+rVV10", "starting_structure": "a guess, made by putting other elements into another crystal's structure, with its cell estimated from like compounds, by learned potentials and a fit to DFT's volumes"}, "ground_state": {"method": "r²SCAN+rVV10", "program": "our DFT code", "energy_above_hull_meV_per_atom": 52, "magnetic_order": "none"}, "notes_on_the_results": {"notes": ["Part of Tl 6p lies far down, among the s bands, which pull its lower mark down to −14.3 eV, and can pull its centre too, which comes out at −4.40 eV, so neither is given as a value."]}, "run_times": {"this_property": ["Our DFT code, r²SCAN+rVV10 single point with density of states (10 atoms, 6×6×6 k-mesh, 13×13×13 k-mesh for the density of states): 89 s on 16 vCPUs (Intel Xeon)."]}}